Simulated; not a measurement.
{"series": "Adsorption of AlMe3 on hydroxylated HfO₂, beyond DFT", "what_changes": "its form and face", "about": "These values are gathered from the members' own records, and the series may have further members that aren't given here. A pair of members is compared in the methods that have both. The methods disagree on it if two put it in opposite orders, each by more than any stated margin, and it's otherwise too close to tell if one is within that margin. Signs are counted likewise. A percentage is null where the mean size is within the margin. Agreement between methods doesn't show that they're right.", "quantities": [{"quantity": "adsorption energy, in eV", "methods_and_checks": ["Plane-wave PAW DFT, with one adsorbate in a periodic slab's cell. A learned potential proposed the poses, r²SCAN+rVV10 relaxed the best, and the other functionals took its lowest structure, which they relaxed again on metals and left as it was elsewhere, so another form may be lower in them. Each value is for the lowest structure found in which the adsorbate stays whole, counted from the clean slab and the free adsorbate, and is negative for binding. A member that reacted in every start, or in effect in its lowest structure, is missing. Reactions weren't searched for and no barrier was calculated, so a member with no remark on a lower product may be only metastable too. Members can also differ in their cell, as each one's coverage shows, and unlike surfaces in their slab's thickness and in how fully they're ended. The methods beyond DFT are single points on r²SCAN+rVV10's structures. The RPA takes the whole slab and PBEsol's orbitals, and rSE adds renormalised single excitations. A CCSD(T)-corrected value is RPA+rSE's on the slab, or failing that r²SCAN+rVV10's, plus CCSD(T)'s difference from it on a capped cluster."], "members": [{"member": "hydroxylated monoclinic HfO₂(-111), with 2.3 terminal OH and 2.3 bridging OH per nm²", "note": "0.8 per nm²; C bonded to the surface's Hf at 2.42 Å; counted from the monomer, though its vapour can be largely dimers; in r²SCAN+rVV10 its class is unchecked against measurements; in RPA+rSE its class is unchecked against measurements", "RPA+rSE": -1.99, "RPA": -1.83, "r²SCAN+rVV10": -2.17, "rev-vdW-DF2": -1.65, "RPBE-D3": -1.48, "HSE06-D3": -2.23, "ωB97M-V": -2.16}, {"member": "hydroxylated monoclinic HfO₂(001), with 7.6 bridging OH per nm²", "note": "0.9 per nm²; Al bonded to the surface's O at 1.84 Å; counted from the monomer, though its vapour can be largely dimers; in r²SCAN+rVV10 its class is unchecked against measurements; in RPA+rSE its class is unchecked against measurements", "RPA+rSE": -1.72, "RPA": -1.49, "r²SCAN+rVV10": -1.81, "rev-vdW-DF2": -1.46, "RPBE-D3": -1.35, "HSE06-D3": -1.9, "ωB97M-V": -1.82}, {"member": "amorphous HfO₂ with 6.7 OH per nm²", "note": "0.8 per nm²; Al bonded to the surface's O at 1.81 Å, with 1 Hf–O bond of the slab opened; counted from the monomer, though its vapour can be largely dimers; in r²SCAN+rVV10 its class is unchecked against measurements; in RPA+rSE its class is unchecked against measurements", "RPA+rSE": -1.64, "RPA": -1.46, "r²SCAN+rVV10": -1.72, "rev-vdW-DF2": -1.45, "RPBE-D3": -1.35, "HSE06-D3": -1.69, "ωB97M-V": -1.65}], "agreement": {"margin": 0.05, "all methods": {"on_each_member's_sign": {"agree": 3, "disagree": 0}, "on_each_pair's_order": {"agree": 2, "disagree": 0, "too_close_to_tell": 1}}, "RPA against RPA+rSE": {"on_each_member's_sign": {"agree": 3, "disagree": 0}, "on_each_pair's_order": {"agree": 2, "disagree": 0, "too_close_to_tell": 1}, "mean_difference": 0.19, "mean_absolute_difference_as_percent_of_the_mean_size": 10.7, "mean_absolute_difference_in_changes_between_members_as_percent_of_their_mean_size": 20.0}, "r²SCAN+rVV10 against RPA+rSE": {"on_each_member's_sign": {"agree": 3, "disagree": 0}, "on_each_pair's_order": {"agree": 3, "disagree": 0}, "mean_difference": -0.117, "mean_absolute_difference_as_percent_of_the_mean_size": 6.5, "mean_absolute_difference_in_changes_between_members_as_percent_of_their_mean_size": 28.6}, "rev-vdW-DF2 against RPA+rSE": {"on_each_member's_sign": {"agree": 3, "disagree": 0}, "on_each_pair's_order": {"agree": 2, "disagree": 0, "too_close_to_tell": 1}, "mean_difference": 0.263, "mean_absolute_difference_as_percent_of_the_mean_size": 14.8, "mean_absolute_difference_in_changes_between_members_as_percent_of_their_mean_size": 42.9}, "RPBE-D3 against RPA+rSE": {"on_each_member's_sign": {"agree": 3, "disagree": 0}, "on_each_pair's_order": {"agree": 2, "disagree": 0, "too_close_to_tell": 1}, "mean_difference": 0.39, "mean_absolute_difference_as_percent_of_the_mean_size": 21.9, "mean_absolute_difference_in_changes_between_members_as_percent_of_their_mean_size": 62.9}, "HSE06-D3 against RPA+rSE": {"on_each_member's_sign": {"agree": 3, "disagree": 0}, "on_each_pair's_order": {"agree": 3, "disagree": 0}, "mean_difference": -0.157, "mean_absolute_difference_as_percent_of_the_mean_size": 8.8, "mean_absolute_difference_in_changes_between_members_as_percent_of_their_mean_size": 54.3}, "ωB97M-V against RPA+rSE": {"on_each_member's_sign": {"agree": 3, "disagree": 0}, "on_each_pair's_order": {"agree": 3, "disagree": 0}, "mean_difference": -0.0933, "mean_absolute_difference_as_percent_of_the_mean_size": 5.2, "mean_absolute_difference_in_changes_between_members_as_percent_of_their_mean_size": 45.7}}}]}